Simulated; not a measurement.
{"reaction": "Mo(CH2CHCH2)Cp(CO)2 + SiH4 → Mo(CH2CHCH2)(SiH3)(CO)2 + CpH", "what": "Silylation in the gas: the SiH3 of SiH4 takes the place of Cp on Mo, and that leaves with its H.", "abbreviations": {"CpH": "cyclopentadiene, C5H6", "Cp": "cyclopentadienyl, C5H5", "CH2CHCH2": "allyl"}, "about": "One reaction of two uncharged molecules in the gas. The first is a precursor for atomic layer or chemical vapour deposition, a fragment of one or the product of its earlier exchanges, and the other a co-reactant, etchant, by-product or radical that it may meet. Such reactions run where doses overlap, and are only analogues of those on a surface. The reaction was listed by rule, so the same pair may react faster in another way, and its molecules may never have been made. Each is taken as a monomer, though some, such as BH3 and many of Al's, dimerise. Formulas show which atoms are joined, and no multiple bonds.", "method": {"program": "PySCF 2.15.1, in Gaussian basis sets with density fitting. Elements beyond Kr have scalar-relativistic core potentials, and lighter ones no relativity.", "search": "The learned potential OrbMol-v2 searched each molecule's shapes, conformers and spins. It sought the path from random guesses with the bonds half made, and by drawing the free molecules together, and followed each saddle down on both sides. Isomers of one complex are taken to interconvert freely.", "structures": "The lowest few forms of each molecule and the lowest path's saddles were relaxed in ωB97X-D3(BJ), in def2-TZVP with def2-SVP on C and H. So were that path's intermediates, and the reactants' complex and the deepest one where the potential binds them by over 34 kJ/mol, in one whole spin. That functional also gave the harmonic vibrations (by finite differences), the dipoles, the Mayer bond orders and the Hirshfeld charges, whose free atoms are spherical, spin-restricted Hartree–Fock ones. A structure that is marked as repeated is ωB97X-V's instead, as are its vibrations.", "energies": "Single points on those structures in def2-TZVPD, with no counterpoise correction. ωB97M-V is the main method, and each molecule has the spin that is lowest in it. Open shells are unrestricted, and so is a singlet saddle, pair's complex or molecule with a partly filled d shell, where ωB97X-D3(BJ) finds that lower. Those states were tested for stability only in that functional, from which the others start. The d⁰ molecules of Cr, Ru and Os were tested too, unless a doubt says otherwise, but are taken as open shells only where all four functionals prefer that by 8 kJ/mol or more, since exact exchange favours it. Other singlet molecules are restricted and untested. r²SCAN has no exact exchange, and usually puts barriers too low. Spin–orbit coupling is left out, but for the levels of free O, OH and halogen atoms, which are from separate first-order PBE0 runs in our DFT code.", "thermal_terms": "Ideal gases at 1 bar, of rigid rotors with unscaled harmonic vibrations, each in one conformer. The entropy of modes under about 100 cm⁻¹ is damped by Grimme's formula. All the methods share these terms.", "rates": "Transition-state theory from the free reactants over each saddle, with Eckart's tunnelling. That is in series with their meeting, as hard spheres 5 Å across, and with the products' parting, by detailed balance with such a meeting (or for a single product, with its falling apart at kT/h). They're forward rates, in the limit of high pressure, with any complex in a steady state. An error of 10 kJ/mol changes one eightfold at 300 °C. The shared entropies' error can be tenfold too, and isn't in the spread."}, "known_errors": ["Against measurements on small molecules, ωB97M-V missed three of our five marks. Its reaction enthalpies are off by 7 kJ/mol on average (8%) in 27 cases with no transition metal, which passed, and by 20 (24%) in 14 with one, which missed. Its 16 rates of abstraction are off threefold on average, which passed. Its 12 other rates are off twentyfold, and their changes between like cases by 106%, which missed. The worst are its only two of transition metals: Ti(NMe2)4 with NH3 is ten million times too slow, for no known reason, and Fe(CO)4 with H2, which changes spin, 20,000 times too fast. Its 20 activation energies are off by 7 kJ/mol (42%), which missed. In that order CCSD(T), which lacks that Ti case, is off by 6%, 16%, elevenfold, eightfold and 21%. Four more cases have no calculated rate. Nearly all the rates are of silanes and germanes, and none is of Mo, W, Ru, Rh or Ir, nor of an exchange between centres, a silylation, an addition to an oxo or a transfer of O.", "In 47 random cases with a rate, most of them small, a separate search from other random starts gave one over ten times higher in 1 (2%), by 300,000 times, and over ten times lower in 2.", "DFT refines only the potential's lowest saddle for a stage, unless that fails. "], "molecules": {"Mo(CH2CHCH2)Cp(CO)2": {"spin": "singlet", "reacting_bonds": ["Mo–C 2.29 Å, order 0.44; summed over that group's 5 donor atoms, 1.94"], "charges_e": ["Mo +0.38"], "dipole_D": 3.95, "symmetry_number": 1}, "SiH4": {"spin": "singlet", "reacting_bonds": ["H–Si 1.48 Å, order 0.96"], "dipole_D": 0.0, "symmetry_number": 12}, "Mo(CH2CHCH2)(SiH3)(CO)2": {"repeated": "So it was repeated in ωB97X-V, which gave any structure and vibrations here. ", "spin": "singlet", "reacting_bonds": ["Mo–Si 2.37 Å, order 1.08"], "charges_e": ["Mo +0.33"], "dipole_D": 3.45, "symmetry_number": 1}, "CpH": {"spin": "singlet", "reacting_bonds": ["H–C 1.11 Å, order 0.92"], "dipole_D": 0.49, "symmetry_number": 2}}, "reaction_enthalpy_at_298_K_kJ_mol": {"ωB97M-V": 235.9, "PW6B95-D3(BJ)": 233.6, "PBE0-D3(BJ)": 224.0, "r²SCAN-D4": 222.8, "range": "13.1 kJ/mol, 6% of their mean size", "signs": "agree"}, "of_which_zero_point_kJ_mol": -0.9, "reaction_entropy_at_298_K_J_mol_K": 55.0, "ωB97M-V_reaction_free_energy_at_1_bar_kJ_mol": {"100 °C": 215.2, "200 °C": 209.5, "300 °C": 203.6, "400 °C": 197.7}, "paths": [{"whole_spin": "singlet", "tries": 168, "path": "The lowest found. A lower one may exist.", "stages": [{"saddle_between": "the reactants' complex and the products' complex, by descents on the potential, whose saddle is like this one", "imaginary_mode_cm-1": "976i", "enthalpy_over_the_free_reactants_at_298_K_kJ_mol": {"ωB97M-V": 233.8, "PW6B95-D3(BJ)": 226.5, "PBE0-D3(BJ)": 217.7, "r²SCAN-D4": 220.5, "range": "16.1 kJ/mol, 7% of their mean size", "signs": "agree"}, "of_which_zero_point_kJ_mol": -1.5, "entropy_at_298_K_J_mol_K": -145.3, "parting": ["Mo–C 2.21 Å, order 0.62; summed over that group's 5 donor atoms, 1.46", "H–Si 2.03 Å, order 0.24"], "forming": ["Mo–Si 2.58 Å, order 0.69", "H–C 1.60 Å, order 0.34"], "other_bonds_between_the_two": ["Mo–H 1.82 Å, order 0.40"], "charge_on_the_first_reactants_atoms_e": 0.13, "structure_Å": "Mo 0.00 0.00 0.00; C 1.61 1.11 -1.15; H 2.32 1.35 -0.35; H 2.05 0.69 -2.06; C 0.43 1.88 -1.24; H -0.13 1.95 -2.18; C -0.15 2.31 -0.03; H -1.12 2.81 -0.05; H 0.52 2.62 0.78; C 0.19 -2.07 2.50; H -0.57 -2.48 3.17; C 1.26 -1.31 2.88; H 1.48 -0.94 3.88; C 1.88 -0.82 1.65; H 2.84 -0.28 1.61; C 1.38 -1.63 0.56; H 1.97 -1.94 -0.30; C 0.17 -2.21 1.05; H -0.40 -2.98 0.53; C -1.93 0.13 -0.47; O -3.05 0.21 -0.72; C -0.06 -1.01 -1.75; O -0.12 -1.60 -2.73; Si -1.17 0.64 2.21; H -1.91 1.92 2.05; H -0.37 0.82 3.46; H 0.75 0.31 1.63; H -2.21 -0.38 2.54"}], "lowest_complexes_found": [{"what": "the products' complex", "enthalpy_over_the_free_reactants_at_298_K_kJ_mol": {"ωB97M-V": 97.1, "PW6B95-D3(BJ)": 90.2, "PBE0-D3(BJ)": 82.2, "r²SCAN-D4": 97.2, "range": "15.0 kJ/mol, 16% of their mean size", "signs": "agree"}, "entropy_at_298_K_J_mol_K": -161.1, "parting": ["Mo–C 2.22 Å, order 0.59; summed over that group's 5 donor atoms, 2.31", "H–Si 3.50 Å, order 0.00"], "forming": ["Mo–Si 2.54 Å, order 0.69", "H–C 1.10 Å, order 0.94"], "other_bonds_between_the_two": ["C–Si 2.41 Å, order 0.38"], "charge_on_the_first_reactants_atoms_e": 0.1}]}], "rates": {"°C": [100, 200, 300, 400], "log10_rate_constant_cm3_per_molecule_and_s": {"ωB97M-V": [-46.9, -39.7, -35.0, -31.7], "PW6B95-D3(BJ)": [-45.7, -38.8, -34.2, -31.0], "PBE0-D3(BJ)": [-44.5, -37.8, -33.4, -30.3], "r²SCAN-D4": [-45.2, -38.4, -33.9, -30.7], "range": [2.4, 1.9, 1.6, 1.4]}, "ωB97M-V_log10_chance_per_collision": [-37.5, -30.4, -25.7, -22.4], "ωB97M-V_limited_at_300_°C_by": "a saddle", "ωB97M-V_tunnelling_factor_at_the_highest_saddle": [0.65, 0.68, 0.7, 0.72]}, "notes_on_the_results": {"doubts": ["In the product an atom bridges the metal and a Si (Si–H 1.62 Å, order 0.61), which its formula doesn't show."]}, "run_times": ["search over shapes, conformers and spins, with the learned potential OrbMol-v2, 4 runs (5 to 23 atoms): 13 to 249 s each on 4 vCPUs (AMD EPYC, Intel Xeon).", "ωB97X-D3(BJ) relaxations and vibrations, and single points in four functionals, in PySCF (23 atoms): 2,942 s on 8 vCPUs (Intel Xeon).", "ωB97X-D3(BJ) relaxations and vibrations, and single points in four functionals, in PySCF, 2 runs (5 to 11 atoms): 24 to 154 s each on 4 vCPUs (AMD EPYC).", "ωB97X-D3(BJ) relaxations and vibrations, and single points in four functionals, in PySCF (17 atoms): 2,880 s on 16 vCPUs (Intel Xeon).", "search for a reaction's path, with the learned potential OrbMol-v2, 2 runs (28 atoms): 1,777 to 2,506 s each on 16 vCPUs (AMD EPYC).", "ωB97X-D3(BJ) saddle search and vibrations, and single points in four functionals, in PySCF (28 atoms): 3,150 s on 16 vCPUs (Intel Xeon).", "ωB97X-D3(BJ) relaxation of a complex, its vibrations, and single points in four functionals, in PySCF (28 atoms): 4,578 s on 16 vCPUs (AMD EPYC).", "ωB97X-V relaxations and vibrations, and single points in four functionals, in PySCF (17 atoms): 1,514 s on 32 vCPUs (AMD EPYC)."]}